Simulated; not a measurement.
{"series": "Pairs of Ti on a site of Hf with a defect between the sites in monoclinic HfO2, at the charge 0", "what_changes": "the partner", "about": "These values are gathered from the members' own records, and the series may have further members that aren't given here. A pair of members is compared in the methods that have both. The methods disagree on it if two put it in opposite orders, each by more than any stated margin, and it's otherwise too close to tell if one is within that margin. Signs are counted likewise. A percentage is null where the mean size is within the margin. Agreement between methods doesn't show that they're right.", "quantities": [{"quantity": "the relaxation volume, in Å³", "methods_and_checks": ["Plane-wave PAW DFT, from supercells' stresses, with each method on its own lattice. Against measurements, and as a share of their mean size, HSE06 missed the volumes of 12 dopants in Si, Ge, GaAs and diamond by 20% on average, the pressure shifts of 16 levels in Si, Ge, GaAs and InP by 19%, and the traceless dipoles of 6 defects in Si and diamond by 26%, with every clear sign right. Most of those levels' shifts are largely the band's own. No other host was checked, and so no oxide or nitride."], "members": [{"member": "an interstitial H", "HSE06": -2.1, "DD-r²SCAN": -2.1, "r²SCAN": -2.2}, {"member": "an interstitial Li", "HSE06": -0.4, "DD-r²SCAN": 0.1, "r²SCAN": 0.0}, {"member": "an interstitial O", "HSE06": -3.3, "DD-r²SCAN": -3.9, "r²SCAN": -3.3}], "agreement": {"margin": 0.7, "all methods": {"on_each_member's_sign": {"agree": 2, "disagree": 0, "too_close_to_tell": 1}, "on_each_pair's_order": {"agree": 3, "disagree": 0}}, "DD-r²SCAN against HSE06": {"on_each_member's_sign": {"agree": 2, "disagree": 0, "too_close_to_tell": 1}, "on_each_pair's_order": {"agree": 3, "disagree": 0}, "mean_difference": -0.0333, "mean_absolute_difference_as_percent_of_the_mean_size": 19.0, "mean_absolute_difference_in_changes_between_members_as_percent_of_their_mean_size": 37.9}, "r²SCAN against HSE06": {"on_each_member's_sign": {"agree": 2, "disagree": 0, "too_close_to_tell": 1}, "on_each_pair's_order": {"agree": 3, "disagree": 0}, "mean_difference": 0.1, "mean_absolute_difference_as_percent_of_the_mean_size": 8.6, "mean_absolute_difference_in_changes_between_members_as_percent_of_their_mean_size": 17.2}}}]}